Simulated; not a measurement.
{"series": "Sn clusters on Ag(111)", "what_changes": "the number of atoms", "about": "These values are gathered from the members' own records, and the series may have further members that aren't given here. A pair of members is compared in the methods that have both. The methods disagree on it if two put it in opposite orders, each by more than any stated margin, and it's otherwise too close to tell if one is within that margin. Signs are counted likewise. A percentage is null where the mean size is within the margin. Agreement between methods doesn't show that they're right.", "quantities": [{"quantity": "binding of the last atom, against a lone adatom, in eV", "methods_and_checks": ["Slab DFT in our DFT code, on the lowest flat and heaped clusters that a search with learned potentials and DFT found. Each semilocal method relaxed those, and any hybrid's or VASP's values are single points. A positive binding is a gain. One that breaks or much stretches a bond of the slab counts as reacted, and is used only where no other was found, or where most clusters react. A cluster is heaped if an atom sits on top of others, or stands over 1.2 Å above one and clearly further from the slab, so an upright one counts. Any other is called flat, and can be tilted, puckered or even three-dimensional. Either may be a saddle. This method missed our own marks against measurements. In r²SCAN+rVV10, dimers' binding on metals had a median error of 47% (0.09 eV; always guessing the measured median gives 34%), too strong in 6 of 14, with the right sign in 10 of 11 changes over 0.1 eV. Lone atoms' binding, nearly all on metals, had a median error of 26% (0.53 eV; always guessing the measured median gives 15%), too strong in 21 of 26, with the right sign in 48 of 62 changes over 0.1 eV. Whether the flat cluster of six is the lower gave the observed wetting in 50 of 59 pairs, and wrongly said 'wets' in 9 and 'does not wet' in 0, while guessing that metals alone are wetted gets 50. No nitride, silica or passivated face was among these. The search can miss a form's lowest cluster, and the slab, its mesh or a sheet's cell can be too small. A search of twice the effort from another seed, on 25 random pairs whose surface mostly stays intact, ended over 0.1 eV lower for 8 of 129 structures and as much higher for 1 (by at most 1.2 eV, or 11% of that one's binding against free atoms). It found 6 forms that the first hadn't, and missed 3. With a denser mesh (and a metal one layer thicker) or a wider sheet, the binding per atom of 12 clusters of four against free atoms moved by at most 0.09 eV (2%). Heaped less flat moved by at most 0.11 eV (10% of its mean size), but for one case whose new search missed the lowest heap, by 2.0 eV."], "members": [{"member": "2 atoms", "note": "Its own record lists doubts.", "r²SCAN+rVV10": 0.75, "RPBE": 0.7, "PBEsol": 0.68}, {"member": "3 atoms", "note": "Its own record lists doubts.", "r²SCAN+rVV10": 0.96, "RPBE": 0.89, "PBEsol": 0.86}, {"member": "4 atoms", "note": "Its own record lists doubts.", "r²SCAN+rVV10": 0.78, "RPBE": 0.73, "PBEsol": 0.8}, {"member": "5 atoms", "note": "Its own record lists doubts.", "r²SCAN+rVV10": 0.77, "RPBE": 0.71, "PBEsol": 0.72}, {"member": "6 atoms", "note": "Its own record lists doubts.", "r²SCAN+rVV10": 0.72, "RPBE": 0.62, "PBEsol": 0.71}], "agreement": {"margin": 0.05, "all methods": {"on_each_member's_sign": {"agree": 5, "disagree": 0}, "on_each_pair's_order": {"agree": 5, "disagree": 0, "too_close_to_tell": 5}}, "RPBE against r²SCAN+rVV10": {"on_each_member's_sign": {"agree": 5, "disagree": 0}, "on_each_pair's_order": {"agree": 5, "disagree": 0, "too_close_to_tell": 5}, "mean_difference": -0.066, "mean_absolute_difference_as_percent_of_the_mean_size": 8.3, "mean_absolute_difference_in_changes_between_members_as_percent_of_their_mean_size": 23.5}, "PBEsol against r²SCAN+rVV10": {"on_each_member's_sign": {"agree": 5, "disagree": 0}, "on_each_pair's_order": {"agree": 5, "disagree": 0, "too_close_to_tell": 5}, "mean_difference": -0.042, "mean_absolute_difference_as_percent_of_the_mean_size": 6.3, "mean_absolute_difference_in_changes_between_members_as_percent_of_their_mean_size": 58.8}}}, {"quantity": "heaped less flat, for the whole cluster (positive if flat is lower), in eV", "methods_and_checks": ["Slab DFT in our DFT code, on the lowest flat and heaped clusters that a search with learned potentials and DFT found. Each semilocal method relaxed those, and any hybrid's or VASP's values are single points. A positive binding is a gain. One that breaks or much stretches a bond of the slab counts as reacted, and is used only where no other was found, or where most clusters react. A cluster is heaped if an atom sits on top of others, or stands over 1.2 Å above one and clearly further from the slab, so an upright one counts. Any other is called flat, and can be tilted, puckered or even three-dimensional. Either may be a saddle. This method missed our own marks against measurements. In r²SCAN+rVV10, dimers' binding on metals had a median error of 47% (0.09 eV; always guessing the measured median gives 34%), too strong in 6 of 14, with the right sign in 10 of 11 changes over 0.1 eV. Lone atoms' binding, nearly all on metals, had a median error of 26% (0.53 eV; always guessing the measured median gives 15%), too strong in 21 of 26, with the right sign in 48 of 62 changes over 0.1 eV. Whether the flat cluster of six is the lower gave the observed wetting in 50 of 59 pairs, and wrongly said 'wets' in 9 and 'does not wet' in 0, while guessing that metals alone are wetted gets 50. No nitride, silica or passivated face was among these. The search can miss a form's lowest cluster, and the slab, its mesh or a sheet's cell can be too small. A search of twice the effort from another seed, on 25 random pairs whose surface mostly stays intact, ended over 0.1 eV lower for 8 of 129 structures and as much higher for 1 (by at most 1.2 eV, or 11% of that one's binding against free atoms). It found 6 forms that the first hadn't, and missed 3. With a denser mesh (and a metal one layer thicker) or a wider sheet, the binding per atom of 12 clusters of four against free atoms moved by at most 0.09 eV (2%). Heaped less flat moved by at most 0.11 eV (10% of its mean size), but for one case whose new search missed the lowest heap, by 2.0 eV."], "members": [{"member": "3 atoms", "note": "Its own record lists doubts.", "r²SCAN+rVV10": 1.23, "RPBE": 0.88, "PBEsol": 1.19}, {"member": "4 atoms", "note": "Its own record lists doubts.", "r²SCAN+rVV10": 0.67, "RPBE": 0.39, "PBEsol": 0.75}, {"member": "5 atoms", "note": "Its own record lists doubts.", "r²SCAN+rVV10": 0.72, "RPBE": 0.51, "PBEsol": 0.78}, {"member": "6 atoms", "note": "Its own record lists doubts.", "r²SCAN+rVV10": 0.32, "RPBE": 0.08, "PBEsol": 0.41}], "agreement": {"margin": 0.05, "all methods": {"on_each_member's_sign": {"agree": 4, "disagree": 0}, "on_each_pair's_order": {"agree": 5, "disagree": 0, "too_close_to_tell": 1}}, "RPBE against r²SCAN+rVV10": {"on_each_member's_sign": {"agree": 4, "disagree": 0}, "on_each_pair's_order": {"agree": 5, "disagree": 0, "too_close_to_tell": 1}, "mean_difference": -0.27, "mean_absolute_difference_as_percent_of_the_mean_size": 36.7, "mean_absolute_difference_in_changes_between_members_as_percent_of_their_mean_size": 16.5}, "PBEsol against r²SCAN+rVV10": {"on_each_member's_sign": {"agree": 4, "disagree": 0}, "on_each_pair's_order": {"agree": 5, "disagree": 0, "too_close_to_tell": 1}, "mean_difference": 0.0475, "mean_absolute_difference_as_percent_of_the_mean_size": 9.2, "mean_absolute_difference_in_changes_between_members_as_percent_of_their_mean_size": 14.7}}}]}